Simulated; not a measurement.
{"formula": "Ti4Pd2N", "space_group": "Fd-3m", "property": "magnetic ground state among collinear orders", "method": {"name": "r²SCAN", "program": "dft", "known_error": "On metals with no moment on V to Ni or in an f shell in our tests, it told rightly whether a magnet has a net moment or is an antiferromagnet in 4 of 7, gave moments to 7 of 18 that have no magnetic order, and made weak magnets' moments several times too large. Its competing phases and elements may have used any of our builds. Put on one zero, their energies agreed within 0.13 meV per atom in nine of ten, but about one magnetic run in fifty ended in another state."}, "notes": ["The moments are spins alone, and a site's is that within a sphere whose radius is about 0.4 of its atom's shortest bond.", "A label such as Ti1 counts that element's sites, in the structure's order.", "The polarisation is averaged over about 0.1 eV."], "caution": "Some of these results are doubtful; see the notes after them.", "values": {"magnetic_order": "ferromagnetic", "kind_of_order_is_decided_in_this_method": false, "net_moment_μB_per_formula_unit": 1.18, "magnetisation_T": 0.14, "site_moments_μB": {"Ti1": -0.04, "Ti2": 0.24, "Pd": 0.05, "N": -0.04}, "spin_polarisation_at_fermi_level_percent": 27, "list_of_orders": [{"order": "parallel spins", "energy_meV_per_magnetic_atom": 0}, {"order": "spins opposed in 3/5 of the Ti2–Ti2 pairs at 3.14 Å and 3/5 at 4.30 Å (0.2 μB on only 2/3 of the Ti)", "energy_meV_per_magnetic_atom": 1.4}, {"order": "parallel spins on Ti2 with the smaller Ti2 opposed (0.2 μB on only half of the Ti)", "energy_meV_per_magnetic_atom": 3.7}, {"order": "spins opposed in all of the Ti2–Ti2 pairs at 3.14 Å and all at 4.30 Å", "energy_meV_per_magnetic_atom": 3.7}]}, "structure": {"origin_choice": 2, "cell": {"a": 11.654}, "sites": [["Ti", "16c", 0, 0, 0], ["Ti", "48f", 0.4467, 0.125, 0.125], ["Pd", "32e", 0.2134, 0.2134, 0.2134], ["N", "16d", 0.5, 0.5, 0.5]], "relaxed_in": "r²SCAN", "starting_structure": "a guess, made by putting other elements into another crystal's structure, and relaxing or resizing it with learned potentials"}, "ground_state": {"method": "r²SCAN", "program": "dft", "energy_above_hull_meV_per_atom": 15}, "notes_on_the_results": {"notes": ["By their coarse meshes of k-points, the list's energies can be several meV off.", "The magnetic order is undecided, since the lowest states are too close to rank with confidence. One of them has a net moment of 0.1 μB per formula unit, and the values are for another. The pairs that N bridges at over 140° are Ti–N–Ti at 4.30 Å (180°). DFT often gives a metal weak moments that the real one lacks, so this one's may not be real.", "This is the lowest state found from 25 collinear starts. The list's distances and energies, per magnetic atom, are from rougher runs with fewer k-points, on the structure relaxed from parallel spins. With the two compared states relaxed and with the full k-points, the best other state (spins opposed in all of the pairs at 3.14 Å and all at 4.30 Å) lies 0.7 meV per magnetic atom higher. The list leaves out the state without moments, which lies at +5.6. The atoms that count as magnetic here are 3/4 of the Ti."]}}